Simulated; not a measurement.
{"formula": "CaLuAl3O7", "space_group": "P2_1", "property": "band gap", "method": {"name": "HSE06, without phonons or spin–orbit coupling, but for the values that name the coupling", "program": "dft", "known_error": "In our tests on crystals other than halides to which it gave 4 to 6 eV, HSE06 missed 14 measured band gaps by 0.4 eV on average, nearly always too narrow, and 28 edges of absorption by as much, either way."}, "notes": ["Coordinates of k are in the reciprocal axes of the conventional cell."], "structure": {"cell": {"a": 5.01, "b": 7.655, "c": 7.655, "beta": 91.04}, "sites": [["Ca", "2a", 0.0226, 0, 0.086], ["Lu", "2a", 0.0082, 0.3269, 0.4024], ["Al", "2a", 0.4534, 0.5156, 0.5985], ["Al", "2a", 0.461, 0.8052, 0.8865], ["Al", "2a", 0.4963, 0.1615, 0.742], ["O", "2a", 0.1957, 0.3003, 0.1316], ["O", "2a", 0.2017, 0.0132, 0.4082], ["O", "2a", 0.2754, 0.5747, 0.4058], ["O", "2a", 0.2901, 0.9954, 0.8191], ["O", "2a", 0.298, 0.3133, 0.6291], ["O", "2a", 0.3035, 0.6548, 0.7473], ["O", "2a", 0.3287, 0.7663, 0.091]], "relaxed_in": "r²SCAN", "starting_structure": "a guess, made by putting other elements into another crystal's structure, and relaxing or resizing it with learned potentials"}, "values": {"band_gap_eV": 5.8, "gap_type": "indirect", "valence_top_at": "zone-boundary point k = (0.5, 0, 0)", "conduction_bottom_at": "Γ", "least_direct_gap_eV": 5.99, "least_direct_gap_at": "Γ", "band_gap_with_spin_orbit_eV": 5.78}, "ground_state": {"method": "r²SCAN", "program": "dft", "energy_above_hull_meV_per_atom": 48, "band_gap_eV": 4.77, "magnetic_order": "none"}, "notes_on_the_results": {"notes": ["The gap with spin–orbit coupling is HSE06's, less the 0.02 eV that the coupling takes from the gap in r²SCAN on this structure."]}, "run_times": {"this_property": ["HSE06 single point (24 atoms, 16 k-points): 20 s on 16 vCPUs (Intel Xeon).", "r²SCAN+SOC single point with band energies (24 atoms, 45 k-points, with a search for the band edges over many further k-points): 87 s on 16 vCPUs (Intel Xeon).", "Together these used 29 vCPU-minutes.", "Of these, the runs added for a study of the band edges with spin–orbit coupling (methods run: r²SCAN+SOC) used 23 vCPU-minutes.", "A calculation may also rest on runs that weren't added for it."]}}